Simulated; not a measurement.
{"formula": "BaCa2Ge3O9", "space_group": "P-1", "property": "dielectric response", "method": {"name": "r²SCAN perturbation theory, at 0 K", "program": "dft", "known_error": "In our tests against measurements, in r²SCAN, electronic permittivities of main-group and closed-shell compounds were typically 4% too high (65 crystals), and static ones under 20 were 4% off (85, mostly measured at room temperature)."}, "notes": ["The indices and the reflectance, at normal incidence, hold well below the gap and above the vibrations, and the polarisability is by Clausius and Mossotti's relation. A single permittivity is a mean over directions, and the single index and the reflectance follow from the mean electronic permittivity. The principal indices are listed lowest first, and the birefringence is their spread.", "Tensors have x along a and y in the plane of a and b, and a Born tensor is that of the atom at its site's listed position, with a row for each direction of the field. An element's sites are numbered in the structure's order.", "The listed frequencies are harmonic, at Γ and transverse, with each degenerate set given once. Stability away from Γ wasn't calculated.", "The remaining notes are on the crystal's structure and ground state.", "The gap in r²SCAN is typically 20 to 30% too narrow, by our tests."], "structure": {"cell": {"a": 6.88, "b": 6.931, "c": 9.813, "alpha": 87.72, "beta": 69.62, "gamma": 78.17}, "sites": [["Ba", "2i", 0.1725, 0.4528, 0.1478], ["Ca", "2i", 0.2175, 0.9437, 0.8264], ["Ca", "2i", 0.2884, 0.2105, 0.4818], ["Ge", "2i", 0.2163, 0.736, 0.4865], ["Ge", "2i", 0.2977, 0.944, 0.1855], ["Ge", "2i", 0.3759, 0.4141, 0.7723], ["O", "2i", 0.0018, 0.6535, 0.599], ["O", "2i", 0.1223, 0.865, 0.3514], ["O", "2i", 0.1533, 0.0242, 0.0751], ["O", "2i", 0.208, 0.6139, 0.8775], ["O", "2i", 0.2344, 0.2644, 0.7273], ["O", "2i", 0.3386, 0.8766, 0.5592], ["O", "2i", 0.4082, 0.5266, 0.3786], ["O", "2i", 0.4196, 0.1157, 0.2275], ["O", "2i", 0.4823, 0.714, 0.1142]], "relaxed_in": "r²SCAN", "starting_structure": "a guess, made by putting other elements into another crystal's structure, and relaxing or resizing it with learned potentials"}, "values": {"static_permittivity": 11.1, "electronic_permittivity": 3.15, "ionic_permittivity": 7.92, "refractive_index": 1.77, "principal_refractive_indices": [1.757, 1.776, 1.789], "birefringence": 0.031, "reflectance_below_the_gap": 0.078, "electronic_polarisability_Å3_per_formula_unit": 21.4, "static_permittivity_tensor": [[9.7, 0.18, 0.47], [0.18, 13.3, 2.1], [0.47, 2.1, 10.2]], "electronic_permittivity_tensor": [[3.17, -0.02, -0.03], [-0.02, 3.1, -0.02], [-0.03, -0.02, 3.17]], "born_charges_e": [{"site": "Ba", "mean": 2.72, "tensor": [[2.58, 0.03, -0.31], [-0.07, 2.51, -0.17], [-0.16, -0.25, 3.08]]}, {"site": "Ca1", "mean": 2.52, "tensor": [[2.61, 0.1, -0.04], [0.1, 2.46, -0.13], [0.04, 0.06, 2.48]]}, {"site": "Ca2", "mean": 2.45, "tensor": [[2.59, -0.02, 0.3], [0.04, 2.44, 0.09], [0.1, -0.01, 2.31]]}, {"site": "Ge1", "mean": 3.05, "tensor": [[3.02, -0.04, -0.2], [-0.01, 2.87, -0.01], [-0.06, 0.11, 3.25]]}, {"site": "Ge2", "mean": 3.04, "tensor": [[2.82, -0.34, 0.08], [0.01, 3.26, -0.14], [0, -0.23, 3.03]]}, {"site": "Ge3", "mean": 2.95, "tensor": [[3.16, -0.13, -0.09], [-0.38, 2.78, 0.03], [-0.23, 0.09, 2.92]]}, {"site": "O1", "mean": -1.89, "tensor": [[-1.96, -0.08, 0.4], [-0.13, -1.53, 0.35], [0.49, 0.39, -2.17]]}, {"site": "O2", "mean": -1.84, "tensor": [[-1.56, 0.08, 0.05], [0.06, -1.61, 0.55], [0.03, 0.55, -2.36]]}, {"site": "O3", "mean": -1.88, "tensor": [[-2.07, 0.17, -0.29], [0.2, -1.56, 0.11], [-0.42, 0.07, -2.0]]}, {"site": "O4", "mean": -1.88, "tensor": [[-1.67, 0.12, 0.13], [0.19, -2.12, -0.14], [0.05, -0.13, -1.85]]}, {"site": "O5", "mean": -1.81, "tensor": [[-1.92, -0.31, -0.19], [-0.12, -1.86, -0.12], [-0.13, -0.14, -1.65]]}, {"site": "O6", "mean": -1.82, "tensor": [[-1.99, -0.24, -0.22], [-0.22, -1.78, -0.11], [-0.28, -0.18, -1.68]]}, {"site": "O7", "mean": -1.87, "tensor": [[-1.72, 0.08, 0.59], [0.06, -1.81, -0.15], [0.63, -0.17, -2.06]]}, {"site": "O8", "mean": -1.85, "tensor": [[-2.03, -0.06, -0.16], [-0.29, -1.9, -0.14], [-0.04, -0.07, -1.62]]}, {"site": "O9", "mean": -1.89, "tensor": [[-1.85, 0.63, -0.06], [0.56, -2.16, -0.02], [-0.02, -0.1, -1.67]]}], "infrared_active_frequencies_cm-1": [62, 81, 86, 107, 126, 127, 147, 162, 166, 175, 188, 200, 205, 213, 223, 237, 250, 259, 263, 283, 302, 309, 324, 334, 347, 369, 372, 386, 395, 406, 530, 539, 564, 678, 728, 753, 773, 789, 790, 805, 816, 856], "permittivity_that_each_adds": [1.67, 0.27, 0.53, 0.12, 0.42, 0.54, 0.27, 0.11, 0.15, 0.31, 0.21, 0.03, 0.16, 0.1, 0.02, 0.09, 0.24, 0.16, 0.21, 0.07, 0.15, 0.09, 0.44, 0.4, 0.03, 0.15, 0.06, 0.15, 0.07, 0.05, 0.06, 0.07, 0.06, 0.01, 0.12, 0.12, 0.13, 0.03, 0.02, 0.02, 0.0, 0.02], "other_optical_frequencies_cm-1": [52, 75, 78, 89, 95, 106, 119, 126, 144, 150, 171, 177, 183, 192, 204, 221, 223, 229, 234, 256, 269, 273, 293, 302, 305, 327, 335, 356, 358, 386, 393, 400, 420, 543, 552, 561, 678, 725, 747, 784, 791, 801, 808, 828, 855], "highest_polar_longitudinal_frequency_cm-1": 880}, "ground_state": {"method": "r²SCAN", "program": "dft", "energy_above_hull_meV_per_atom": 0, "magnetic_order": "none"}, "notes_on_the_results": {"notes": ["Of the 7.92 that the ions add to the mean permittivity, 1.67 comes from the vibration at 62 cm⁻¹ (kinetic energy 57% Ba, 20% O and 15% Ge). The polar vibrations' mean frequency, weighted by what each adds and taken over inverse squares, is 107 cm⁻¹.", "The lowest optical vibration's kinetic energy is 83% Ba, and the highest one's 87% O and 13% Ge.", "The structure's symmetry forbids piezoelectricity."]}, "run_times": {"this_property": ["r²SCAN DFPT Γ-point phonons, permittivity and Born charges with their ground state (30 atoms, 24 k-points, further k-points of its own for the field's response): 2.6 min on 16 vCPUs (Intel Xeon)."]}}